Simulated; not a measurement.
{"property": "segregation of a dopant, solute or vacancy to a planar fault", "host": "SiC", "host_structure": "zinc-blende", "fault": "intrinsic stacking fault on (1 1 1)", "guest": "Al on a site of C, at a charge of −1", "series": ["Guests on sites of C at the intrinsic stacking fault on (1 1 1) in zinc-blende SiC"], "definition": "A segregation energy is that of the cell with the guest at a site, less that with it at the reference, 12.9 Å from the fault's middle. A negative one means that the fault binds the guest. The cell has a uniform background of opposite charge, and no free carriers. The record is for this charge alone, which needn't be the stable one. The fault is polar: in r²SCAN an electron's potential energy steps by +0.244 eV across it, as the height rises towards the cation face. So a negative guest lies 0.244 eV higher anywhere above the fault, until free carriers screen the step. Its energies are shifted to count from the crystal on the other side, with the repeated cell's own field taken out. Every method takes r²SCAN's step, so they agree more than they otherwise would. ", "method": "r²SCAN in VASP 6.6.1, with plane waves and PAW, in a fixed periodic cell of 264 sites, in which the faults lie 28 Å apart and the guest 10.7 Å from its images. The learned potential PET-MAD, which knows no charge, relaxed 24 starts, with the guest or its neighbours pushed off each site. r²SCAN relaxed every atom, from each ideal site, shaken and without symmetry. It took the PAW files C, Si and Al, and our own optimiser moved the atoms. Any Bader charges are critic2's, on VASP's grid, and any moments are within the PAW spheres. The plane waves had a cutoff of 500 eV, with Gaussian smearing of 0.01 eV, and energies are taken to zero width. The k-mesh was 2×2×1, shifted off Γ. Each final structure was run with and without spin, unless it had closed shells and a gap of over 0.4 eV, and the lower state kept. HSE06 and PBEsol repeated the main sites as single points on r²SCAN's structures, at 500 and 500 eV. The structures were scaled by 1.001 for PBEsol, which brings the pure host to that functional's own volume. HSE06 began from r²SCAN's spin, at the one k-point (¼, ¼, ¼) and with a coarser grid for the orbitals, and its energies add r²SCAN's change from those to its own mesh and grid. There is no spin–orbit coupling, and no vibration or temperature. Neighbours are listed out to 2.30 Å, or to 1.22 times the nearest one's distance if that is more. The clean fault's and the perfect crystal's values are from smaller cells, with their own meshes and cutoffs. VASP's warning BRMIX is harmless where it comes from starting a charged cell with neutral atoms' densities.", "known_errors": "No segregation energy has been checked against a measurement. Wider or longer cells moved ten guests' energies by 0.003 eV (3%) on average, and at most by 0.019. A search with about three times the starts, and harder shakes, changed one of 32 cases drawn at random by over 0.01 eV: an interstitial H, by 0.08. None of those guests had a lone pair. Any checks and tests that are quoted were made in another program, our DFT code, on like cells. On 33 cases in semiconductors, the two programs' segregation energies differed on average by 0.005 eV (2%) in r²SCAN and 0.004 (2%) in HSE06, and at most by 0.04 of 1.5 eV.", "segregation_energy_on_the_site_nearest_the_fault's_middle_eV": {"r2SCAN": 0.128, "HSE06": 0.126, "PBEsol": 0.133}, "agreement": "The methods agree on the sign. They span 0.007, or 5% of their mean size.", "lowest_site_near_the_fault": {"height_ang": -2.84, "segregation_energy_eV": {"r2SCAN": 0.0, "HSE06": 0.004, "PBEsol": 0.018}}, "sites": [{"height_ang": -0.32, "segregation_energy_eV": {"r2SCAN": 0.128, "HSE06": 0.126, "PBEsol": 0.133}, "r2SCAN": {"without_the_guest": {"stacking": "hexagonal", "neighbours_ang": "3 Si at 1.886, 1 Si at 1.891"}, "neighbours_ang": "3 Si at 2.177, 1 Si at 2.196", "move_off_the_site_ang": 0.02, "bader_charge_e": 1.9, "gap_on_a_mesh_that_misses_the_band_edges_eV": 0.47}}, {"height_ang": 2.21, "segregation_energy_eV": {"r2SCAN": 0.292, "HSE06": 0.291, "PBEsol": 0.278}, "r2SCAN": {"without_the_guest": {"stacking": "hexagonal", "neighbours_ang": "3 Si at 1.885, 1 Si at 1.891"}, "neighbours_ang": "3 Si at 2.174, 1 Si at 2.200", "move_off_the_site_ang": 0.03, "bader_charge_e": 1.9, "gap_on_a_mesh_that_misses_the_band_edges_eV": 0.4}}, {"height_ang": -2.84, "segregation_energy_eV": {"r2SCAN": 0.0, "HSE06": 0.004, "PBEsol": 0.018}, "r2SCAN": {"without_the_guest": {"stacking": "cubic", "neighbours_ang": "4 Si at 1.887"}, "neighbours_ang": "4 Si at 2.179", "move_off_the_site_ang": 0.04, "bader_charge_e": 2.0, "gap_on_a_mesh_that_misses_the_band_edges_eV": 0.62}}, {"height_ang": 4.72, "segregation_energy_eV": {"r2SCAN": 0.316}, "r2SCAN": {"without_the_guest": {"stacking": "cubic", "neighbours_ang": "4 Si at 1.885"}, "neighbours_ang": "4 Si at 2.178", "move_off_the_site_ang": 0.02, "bader_charge_e": 2.0, "gap_on_a_mesh_that_misses_the_band_edges_eV": 0.44}}, {"height_ang": 12.26, "segregation_energy_eV": {"r2SCAN": 0.245}, "r2SCAN": {"without_the_guest": {"stacking": "cubic", "neighbours_ang": "4 Si at 1.885"}, "neighbours_ang": "3 Si at 2.180, 1 Si at 2.186", "move_off_the_site_ang": 0.0, "bader_charge_e": 2.0, "gap_on_a_mesh_that_misses_the_band_edges_eV": 0.64}}, {"height_ang": -12.89, "role": "the reference", "stands_at_eV": 0.0, "r2SCAN": {"without_the_guest": {"stacking": "cubic", "neighbours_ang": "4 Si at 1.885"}, "neighbours_ang": "3 Si at 2.180, 1 Si at 2.186", "move_off_the_site_ang": 0.0, "bader_charge_e": 2.0, "gap_on_a_mesh_that_misses_the_band_edges_eV": 0.71}}], "clean_fault_r2SCAN": {"energy_mJ_per_m2": 17.3, "expansion_along_the_normal_ang": 0.017, "volume_for_each_site_ang3": 10.32}, "perfect_crystal_r2SCAN": {"space_group": "F-43m (216)", "unstrained_cell_to_which_the_indices_refer": {"a_ang": 4.354, "b_ang": 4.354, "c_ang": 4.354, "alpha": 90.0, "beta": 90.0, "gamma": 90.0}, "bulk_modulus_at_fixed_shape_and_sites_GPa": 228, "unstrained_gap_on_its_own_denser_mesh_eV": 1.73}, "structures_r2SCAN": {"about": "The atoms are those nearest the guest, in Å from it, with z along the fault's normal.", "cell_ang": [[9.236, -5.333, 0.0], [0.0, 10.665, 0.0], [0.0, 0.0, 27.668]], "at_a_height_of_-0.32_ang": ["Al 0.000 0.000 0.000", "Si 1.768 1.021 0.756", "Si 0.000 -2.041 0.756", "Si -1.768 1.021 0.756", "Si 0.000 0.000 -2.196", "Si 0.000 0.000 3.148", "C 1.593 2.745 0.017", "C 3.174 0.007 0.017", "C -1.581 -2.752 0.017", "C 1.581 -2.752 0.017", "C -3.174 0.007 0.017", "C -1.593 2.745 0.017", "C 0.000 -1.841 -2.607", "C -1.595 0.921 -2.607", "C 1.595 0.921 -2.607", "C 1.591 0.918 2.635", "C 0.000 -1.836 2.635", "C -1.590 0.919 2.635"], "at_the_reference": ["Al 0.000 0.000 0.000", "Si -1.776 -1.025 0.739", "Si 1.776 -1.025 0.739", "Si 0.001 2.051 0.739", "Si 0.000 0.000 -2.186", "C -1.587 -2.751 0.003", "C 1.586 -2.750 0.004", "C -3.175 0.001 0.003", "C -1.589 2.749 0.003", "C 1.589 2.749 0.004", "C 3.176 0.001 0.004", "C 1.595 0.921 -2.602", "C 0.000 -1.842 -2.602", "C -1.595 0.921 -2.602", "C 1.589 -0.918 2.621", "C 0.000 1.835 2.621", "C -1.590 -0.918 2.621"]}, "run_times": ["r²SCAN relaxation of the perfect crystal, in VASP (2 atoms): 102 s on 16 vCPUs (AMD EPYC).", "r²SCAN relaxation of a fault, with single points of it and of the perfect crystal, in VASP, 2 runs (22 to 40 atoms): 481 to 1,114 s each on 32 vCPUs (AMD EPYC).", "a search of a guest's sites and forms on the learned potential PET-MAD (264 atoms): 333 s on 16 vCPUs (AMD EPYC).", "r²SCAN runs of the wide cell without a guest, in VASP, 2 runs (264 atoms): 851 to 3,918 s each on 32 vCPUs (AMD EPYC, Intel Xeon).", "r²SCAN relaxation and single point of a guest at one site, in VASP, 6 runs (264 atoms): 3,616 to 5,233 s each on 32 vCPUs (AMD EPYC).", "HSE06 single points on r²SCAN's structures, in VASP, 4 runs (264 atoms): 1,924 to 3,172 s each on 32 vCPUs (AMD EPYC).", "PBEsol search for the perfect crystal's volume, in VASP (2 atoms): 15 s on 16 vCPUs (AMD EPYC).", "PBEsol single points on r²SCAN's structures, in VASP, 4 runs (264 atoms): 337 to 2,243 s each on 32 vCPUs (AMD EPYC)."]}